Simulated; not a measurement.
{"formula": "Ba2GdAlSe5", "space_group": "P-1", "property": "Bader charges", "method": {"name": "r²SCAN+rVV10, with Bader's analysis of the density", "program": "our DFT code", "known_error": "In our tests on over 100 crystals, our DFT code's and VASP's mean charges of an element differed by 0.01 e in the median, and by about 0.3 e at most, in perchlorates, where our DFT code's match a calculation with all the electrons."}, "notes": ["Sites are numbered by element in the order of the structure's list, and are given only where an element's atoms differ by 0.05 e or more.", "A Bader charge is not an oxidation state: in a salt it's usually smaller, and in an alloy it also counts how the atoms share the space.", "Our own script averages the atoms' charges, and gives any maximum of the density on a bond between two like atoms of a non-metal or metalloid to those atoms.", "The remaining notes are on the crystal's structure and ground state.", "The gap in r²SCAN+rVV10 is typically 20 to 30% too narrow, by our tests.", "r²SCAN+rVV10 can choose the wrong magnetic order, or give one to a crystal that really has none."], "caution": "Some of these results are doubtful; see the notes after them.", "values": {"mean_charges_e": null}, "structure": {"cell": {"a": 7.296, "b": 8.729, "c": 9.452, "alpha": 103.65, "beta": 102.86, "gamma": 107.56}, "sites": [["Ba", "2i", 0.1312, 0.4759, 0.2907], ["Ba", "2i", 0.1642, 0.9918, 0.2961], ["Gd", "2i", 0.4977, 0.2305, 0.9976], ["Al", "2i", 0.3034, 0.371, 0.6889], ["Se", "2i", -0.009, 0.2409, 0.4938], ["Se", "2i", 0.2018, 0.9102, 0.9452], ["Se", "2i", 0.2086, 0.4061, 0.9231], ["Se", "2i", 0.4804, 0.6478, 0.6861], ["Se", "2i", 0.4881, 0.1875, 0.6829]], "relaxed_in": "r²SCAN+rVV10", "starting_structure": "a guess, made by putting other elements into another crystal's structure, and relaxing or resizing it with learned potentials"}, "ground_state": {"method": "r²SCAN+rVV10", "program": "our DFT code", "energy_above_hull_meV_per_atom": 0, "magnetic_order": "antiferromagnetic"}, "notes_on_the_results": {"notes": ["A run for this analysis departs from the ground state's: a moment differs by 13.97 μB. So one of the two isn't converged, or they are in different states. For that reason its figures, which follow, don't count as the crystal's values.", "Bader charges, in e, as each element's mean: Ba +1.47, Gd +1.86, Al +2.22 and Se −1.41.", "Where an element's atoms differ, their charges by site are: Se1 −1.43, Se2 −1.29, Se3 −1.45, Se4 −1.43 and Se5 −1.43.", "The atoms' regions have mean volumes, in Å³, of: Ba 27.1, Gd 17.8, Al 5.8 and Se 37.3."]}, "run_times": {"this_property": ["Our DFT code, r²SCAN+rVV10 single point with Bader charges (18 atoms, 80 k-points, spin-polarised): 6.3 min on 16 vCPUs (Intel Xeon)."]}}